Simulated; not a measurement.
{"property": "nucleation of a metal on a surface: a small cluster, flat against heaped", "metal": "Ir", "atoms": 5, "substrate": "β-Si₃N₄(10-10) with 4.5 NH₂ and 4.5 NH per nm²", "series": ["Ir clusters on β-Si₃N₄(10-10) with 4.5 NH₂ and 4.5 NH per nm², by the number of atoms", "Clusters of 5 atoms on β-Si₃N₄(10-10) with 4.5 NH₂ and 4.5 NH per nm², by the metal", "Clusters of 5 Ir atoms, by the substrate"], "slab": "The slab was cut from the bulk crystal, with six planes of Si. Its lowest layers are held at the bulk's places, and their cut bonds are capped with H. Its top was annealed with the learned potential PET-MAD-S 1.6, and r²SCAN+rVV10 then chose among several forms. Its cell has 120 atoms.", "method": "Plane-wave PAW DFT, with a dipole correction, a 2×2 k-mesh and 0.03 eV of Gaussian smearing, from which the energies are extrapolated to none. r²SCAN+rVV10 (cutoff 570 eV) chose the structures. PBEsol (510 eV) and rev-vdW-DF2 (510 eV) relaxed those again wherever they give a value, with no wider search. All are on r²SCAN+rVV10's lattice. In the DFT code each final energy had a search for lower electronic states with collinear spins, which doesn't try every magnetic order. There is no spin–orbit, zero-point or thermal term, and no vibrations were calculated. The free atom is in each method's lowest state, which needn't be the real atom's.", "search": "The learned potentials PET-MAD-S v1.6.0 and PET-OMat-S v1.0.0 (with D3) and a third one relaxed 590 random, grown and altered starts, some of them as deep as the lone adatom, and any that split or came within 4.3 Å of its periodic image was dropped. r²SCAN+rVV10 at 450 eV on a 1×1 k-mesh shifted off Γ began to relax 31 of their low structures, and went on with 6, of which 3 had the full settings. A potential also chose some of the relaxations' steps, but every structure here ends on DFT's own forces (at most 0.06 eV/Å, or 0.08 in the other relaxed methods).", "definitions": "A cluster is heaped if an atom sits on top of others, or stands over 1.2 Å above one and clearly further from the slab, so an upright one counts. Any other is called flat, and can be tilted, puckered or even three-dimensional. Either may be a saddle. One under which a bond of the slab has parted counts apart, as reacted. Reactions, alloying and defects weren't searched for. But for their difference, the energies are of the lower of flat and heaped, and a positive binding is a gain.", "known_errors": "This method missed our own marks against measurements. In r²SCAN+rVV10, dimers' binding on metals had a median error of 47% (0.09 eV; always guessing the measured median gives 34%), too strong in 6 of 14, with the right sign in 10 of 11 changes over 0.1 eV. Lone atoms' binding, nearly all on metals, had a median error of 26% (0.53 eV; always guessing the measured median gives 15%), too strong in 21 of 26, with the right sign in 48 of 62 changes over 0.1 eV. Whether the flat cluster of six is the lower gave the observed wetting in 50 of 59 pairs, and wrongly said 'wets' in 9 and 'does not wet' in 0, while guessing that metals alone are wetted gets 50. No nitride, silica or passivated face was among these. A search of twice the effort from another seed, on 25 random pairs of this sort, ended over 0.1 eV lower for 8 of 129 structures and as much higher for 1 (by at most 1.2 eV, or 11% of that one's binding against free atoms). It found 6 forms that the first hadn't, and missed 3. With a denser mesh (and a metal one layer thicker) or a wider sheet, the binding per atom of 12 clusters of four against free atoms moved by at most 0.09 eV (2%). Heaped less flat moved by at most 0.11 eV (10% of its mean size), but for one case whose new search missed the lowest heap, by 2.0 eV.", "doubts": ["Some of these results are doubtful; see the notes after them."], "note": "Its flat form's atoms differ in height by 0.8 Å, so that form isn't a level layer.", "energies_eV": {"heaped less flat, for the whole cluster (positive if flat is lower)": {"r²SCAN+rVV10": -0.53, "PBEsol": -0.74, "rev-vdW-DF2": -0.49}, "binding per atom, against lone adatoms": {"r²SCAN+rVV10": 2.17, "PBEsol": 1.92, "rev-vdW-DF2": 2.19}, "binding of the last atom, against a lone adatom": {"r²SCAN+rVV10": 3.01, "PBEsol": 2.02, "rev-vdW-DF2": 2.69}, "energy per atom over the bulk metal": {"r²SCAN+rVV10": 2.92, "PBEsol": 3.0, "rev-vdW-DF2": 2.81}, "binding per atom, against free atoms": {"r²SCAN+rVV10": 4.66, "PBEsol": 5.38, "rev-vdW-DF2": 4.9}, "binding against two clusters, of 3 and 2 atoms": {"r²SCAN+rVV10": 3.91, "PBEsol": 3.93}}, "agreement_on_the_sign": {"heaped less flat, for the whole cluster (positive if flat is lower)": "all 3 methods agree", "binding per atom, against lone adatoms": "all 3 methods agree"}, "reacted_over_the_lowest_intact_in_r²SCAN+rVV10_eV": -0.77, "structures_in_r²SCAN+rVV10": {"surface_cell_ang": [[11.56, 0.0], [-1.57, 11.45]], "flat": {"shape": "three-dimensional", "raised_atoms": 0, "distances_between_neighbours_ang": [2.29, 2.39, 2.4, 2.45, 2.45, 2.53], "each_atom's_nearest_in_the_slab_ang": ["N 2.19, N 2.21", "H 2.87, H 2.95", "H 2.75, H 2.79", "N 2.22, N 2.23, H 2.42", "H 2.55, H 2.76, H 2.91"], "heights_over_the_clean_slab's_highest_atom_but_H_ang": [0.48, 1.31, 1.14, 0.51, 1.01], "largest_move_of_a_slab_atom_but_H_ang": 0.42, "bader_charge_e": -0.41, "atoms'_Hirshfeld_moments_muB": [0.6, 1.1, 0.9, 0.6, 1.5], "moment_of_the_cell_muB": 5.0, "highest_filled_and_lowest_empty_level_on_the_mesh_from_the_vacuum_eV": [-4.1, -3.39], "binding_within_the_cluster_lifted_off_and_frozen_eV": 16.5, "binding_of_that_frozen_cluster_to_the_slab_eV": 6.26, "distance_to_its_periodic_image_ang": 7.6, "atoms_from_its_middle_ang": ["Ir 1.84 0.95 -0.41", "Ir 1.46 -1.26 0.42", "Ir -0.45 0.40 0.25", "Ir -0.67 -1.96 -0.38", "Ir -2.18 1.88 0.12"], "nearest_slab_atoms_ang": ["N 1.87 3.09 -0.87", "N 3.98 1.29 -0.87", "N -2.81 -2.28 -0.88", "N -0.81 -4.13 -0.88", "H 0.37 -0.71 -2.18", "H -1.54 1.04 -2.20", "H 0.96 3.40 -0.53", "H -3.25 -1.44 -0.51", "H 4.53 0.49 -0.55", "H -1.65 -4.52 -0.45", "H 4.34 2.09 -0.35", "H 2.56 3.59 -0.32", "H -0.96 4.26 -0.55", "H -3.21 -3.06 -0.37", "H -0.05 -4.71 -0.52", "H -3.57 2.80 -2.26", "H 2.31 -2.32 -2.20", "N -1.36 -2.71 -3.20", "Si -0.76 -4.22 -2.66", "H -4.76 -0.01 -0.28", "Si -2.94 -2.30 -2.67", "Si 4.21 1.47 -2.62", "Si 2.02 3.38 -2.62", "N 3.19 0.30 -3.36", "N 0.99 2.23 -3.36", "N 0.48 -0.59 -3.19", "N -1.70 1.32 -3.17", "Si 1.52 0.61 -3.76"]}, "heaped": {"shape": "three-dimensional", "raised_atoms": 2, "distances_between_neighbours_ang": [2.33, 2.33, 2.39, 2.43, 2.43, 2.43], "each_atom's_nearest_in_the_slab_ang": ["H 3.31", "N 2.20", "H 3.31", "N 2.20", "N 2.16, N 2.16"], "heights_over_the_clean_slab's_highest_atom_but_H_ang": [1.73, 0.72, 1.73, 0.72, 0.52], "largest_move_of_a_slab_atom_but_H_ang": 0.36, "bader_charge_e": -0.41, "atoms'_Hirshfeld_moments_muB": [1.1, 1.1, 1.1, 1.1, 0.3], "moment_of_the_cell_muB": 5.0, "highest_filled_and_lowest_empty_level_on_the_mesh_from_the_vacuum_eV": [-3.76, -3.07], "binding_within_the_cluster_lifted_off_and_frozen_eV": 17.7, "binding_of_that_frozen_cluster_to_the_slab_eV": 5.59, "distance_to_its_periodic_image_ang": 8.4, "atoms_from_its_middle_ang": ["Ir 1.24 -0.43 0.65", "Ir -0.16 -1.99 -0.36", "Ir -0.59 1.17 0.65", "Ir -1.95 -0.42 -0.36", "Ir 1.46 1.67 -0.57"], "nearest_slab_atoms_ang": ["N 1.45 3.77 -1.07", "N 3.54 1.95 -1.07", "N -1.26 -3.75 -1.07", "N -3.54 -1.77 -1.07", "H 0.61 4.15 -0.66", "H 4.04 1.17 -0.66", "H -0.16 -0.19 -2.34", "H -0.71 -4.58 -0.82", "H -4.44 -1.34 -0.82", "H 2.23 4.26 -0.64", "H 3.91 2.79 -0.64", "H -3.51 -2.65 -0.58", "H -2.15 -3.85 -0.58", "H -2.02 1.46 -2.40", "H 1.72 -1.81 -2.40", "Si 3.67 2.00 -2.84", "Si 1.48 3.91 -2.84", "Si -3.50 -1.79 -2.85", "Si -1.30 -3.71 -2.85", "N 2.64 0.81 -3.53", "N 0.43 2.74 -3.53"]}, "reacted": {"shape": "three-dimensional", "distances_between_neighbours_ang": [2.37, 2.38, 2.4, 2.43, 2.46, 2.51, 2.55, 2.55, 3.32], "each_atom's_nearest_in_the_slab_ang": ["N 2.04, N 2.13", "N 2.18", "H 2.81, H 2.98", "N 2.21", "H 1.64"], "heights_over_the_clean_slab's_highest_atom_but_H_ang": [-0.77, 1.03, 1.16, 1.0, 1.12], "slab_bonds_parted": {"H–N": 1}, "largest_move_of_a_slab_atom_but_H_ang": 0.31, "bader_charge_e": 0.33, "atoms'_Hirshfeld_moments_muB": [0.3, 0.3, 0.9, 1.1, 0.3], "moment_of_the_cell_muB": 3.0, "highest_filled_and_lowest_empty_level_on_the_mesh_from_the_vacuum_eV": [-4.06, -3.34], "distance_to_its_periodic_image_ang": 9.0, "atoms_from_its_middle_ang": ["Ir -0.06 -0.07 -1.48", "Ir -0.91 -1.46 0.32", "Ir 1.39 -0.89 0.46", "Ir 0.95 1.46 0.29", "Ir -1.37 0.96 0.41"], "nearest_slab_atoms_ang": ["H -2.32 2.27 0.18", "N -1.01 0.83 -3.04", "N 1.11 -1.03 -2.98", "N -2.39 -2.79 -0.59", "N 2.48 2.79 -0.60", "H 1.72 -1.63 -2.41", "H 2.11 3.69 -0.27", "H -2.13 -3.73 -0.28", "H -3.34 -2.55 -0.29", "H 3.39 2.63 -0.19", "H -0.32 3.88 -0.34", "H 3.74 0.41 -0.35", "H 0.07 -4.13 -0.13", "H -3.92 -0.55 -0.17", "N 1.61 1.79 -3.18", "Si -0.06 2.09 -3.62", "Si 2.16 0.22 -3.64", "Si -2.00 -0.18 -3.95", "Si 0.15 -2.12 -3.98", "H -2.94 2.36 -2.08", "Si -2.33 -2.74 -2.38", "N 0.26 4.63 -0.71"]}}, "lone_adatom": {"binding_against_the_free_atom_eV": {"r²SCAN+rVV10": 2.49, "PBEsol": 3.45, "rev-vdW-DF2": 2.71}, "in_r²SCAN+rVV10": {"each_atom's_nearest_in_the_slab_ang": ["N 2.12, N 2.14, H 2.20, N 2.31"], "heights_over_the_clean_slab's_highest_atom_but_H_ang": [-0.79], "largest_move_of_a_slab_atom_but_H_ang": 0.52, "bader_charge_e": -0.24, "atoms'_Hirshfeld_moments_muB": [0.8], "moment_of_the_cell_muB": 1.0, "highest_filled_and_lowest_empty_level_on_the_mesh_from_the_vacuum_eV": [-3.55, -1.52]}}, "free_atom's_unpaired_electrons": {"r²SCAN+rVV10": 3.0, "PBEsol": 3.0, "rev-vdW-DF2": 3.0, "HSE06+D3(BJ)": 3.0}, "bulk_metal_cohesive_energy_eV": {"r²SCAN+rVV10": 7.58, "PBEsol": 8.38, "rev-vdW-DF2": 7.71}, "clean_slab_in_r²SCAN+rVV10": {"band_edges_from_the_vacuum_on_a_2x2_mesh_through_Gamma_eV": [-4.8, -0.71]}, "other_runs": "Those of the lone adatom, the clean slab and the other references are in this pair's record of two atoms, and each smaller cluster's in its own.", "notes_on_the_results": {"doubts": ["The lone adatom lies 0.8 Å below the slab's highest atom but H, and so in the surface or a hollow of it.", "Under the heaped cluster of 4, a slab atom over 4.5 Å away moved by 1.1 Å, so its energy may include a change of the surface itself.", "An atom of the heaped cluster of 4 lies 0.9 Å below the slab's highest atom but H, and so in the surface or a hollow of it.", "Under the flat cluster, a slab atom over 4.5 Å away moved by 1.1 Å, so its energy may include a change of the surface itself.", "Under the heaped cluster, a slab atom over 4.5 Å away moved by 1.0 Å, so its energy may include a change of the surface itself.", "With 1, 2, 3, 4 and 5 Ir a reacted structure lies lower in r²SCAN+rVV10, so the intact ones that the energies use are only metastable."]}, "run_times": ["relaxations with a learned potential, and not DFT, 5 runs (125 atoms): 2 to 32 s each on one shared H100.", "search for a cluster's structures on the learned potential PET-MAD-S v1.6.0 (125 atoms): 1,324 s on 8 vCPUs (Intel Xeon).", "search for a cluster's structures on the learned potential PET-OMat-S v1.0.0 (125 atoms): 957 s on 8 vCPUs (Intel Xeon).", "r²SCAN+rVV10 points of a first look at a cluster, in the DFT code, 10 runs (125 atoms): 174 to 563 s each on 8 vCPUs (AMD EPYC, Intel Xeon).", "r²SCAN+rVV10 points of a first look at a cluster (first steps chosen on PET-OMat-S v1.0.0, corrected to them), in the DFT code, 12 runs (125 atoms): 162 to 452 s each on 8 vCPUs (AMD EPYC, Intel Xeon).", "r²SCAN+rVV10 points of a first look at a cluster (first steps chosen on PET-MAD-S v1.6.0, corrected to them), in the DFT code, 9 runs (125 atoms): 201 to 698 s each on 8 vCPUs (AMD EPYC, Intel Xeon).", "r²SCAN+rVV10 points that relax a cluster (first steps chosen on PET-OMat-S v1.0.0, corrected to them), in the DFT code, 5 runs (125 atoms): 76 to 262 s each on 8 vCPUs (AMD EPYC, Intel Xeon).", "r²SCAN+rVV10 points that relax a cluster, in the DFT code (125 atoms): 168 s on 8 vCPUs (AMD EPYC).", "r²SCAN+rVV10 points that relax a cluster, with the search for lower states (first steps chosen on PET-OMat-S v1.0.0, corrected to them), in the DFT code, 2 runs (125 atoms): 1,180 to 1,475 s each on 16 vCPUs (Intel Xeon).", "r²SCAN+rVV10 points that relax a cluster, with the search for lower states, in the DFT code (125 atoms): 1,381 s on 16 vCPUs (Intel Xeon).", "search for a cluster's structures at the lone adatom's depth, on the learned potential PET-MAD-S v1.6.0 (125 atoms): 212 s on 16 vCPUs (Intel Xeon).", "search for a cluster's structures at the lone adatom's depth, on the learned potential PET-OMat-S v1.0.0 (125 atoms): 214 s on 16 vCPUs (Intel Xeon).", "PBEsol points that relax a cluster, with the search for lower states (first steps chosen on PET-OMat-S v1.0.0, corrected to them), in the DFT code, 2 runs (125 atoms): 681 to 1,850 s each on 16 vCPUs (Intel Xeon).", "rev-vdW-DF2 points that relax a cluster, with the search for lower states (first steps chosen on PET-OMat-S v1.0.0, corrected to them), in the DFT code, 2 runs (125 atoms): 494 to 741 s each on 16 vCPUs (AMD EPYC, Intel Xeon).", "r²SCAN+rVV10 single points of a cluster lifted off its slab, with the search for lower states, in the DFT code, 2 runs (5 atoms): 194 to 375 s each on 8 vCPUs (AMD EPYC)."]}